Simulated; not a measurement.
{"formula": "LaBi6O4(PO4)4", "space_group": "P-1", "property": "band gap", "method": {"name": "HSE06, without phonons or spin–orbit coupling, but for the values that name the coupling", "program": "dft", "known_error": "We have no test on such magnets, and in our tests on 44 magnetic insulators of 3d metals HSE06 missed the measured gap by 0.7 eV on average."}, "notes": ["Whether the gap is direct is judged in the zone of the magnetic cell, which is twice as large as the crystal's primitive cell and folds its bands.", "That is with the moments along c, and is only an estimate, since a magnet's band edges may be other states in the two methods.", "The remaining notes are on the crystal's structure and ground state.", "r²SCAN can choose the wrong magnetic order, or give one to a crystal that really has none."], "caution": "The crystal's structure or ground state is in some doubt; see the notes after the results.", "structure": {"cell": {"a": 6.983, "b": 7.673, "c": 9.196, "alpha": 106.37, "beta": 95.29, "gamma": 110.69}, "sites": [["La", "1a", 0, 0, 0], ["Bi", "2i", 0.172, 0.6916, 0.6585], ["Bi", "2i", 0.3421, 0.1337, 0.5102], ["Bi", "2i", 0.443, 0.804, 0.0865], ["P", "2i", 0.0458, 0.2681, 0.7513], ["P", "2i", 0.3517, 0.396, 0.2583], ["O", "2i", 0.0679, 0.8102, 0.4214], ["O", "2i", 0.1065, 0.8147, 0.1498], ["O", "2i", 0.1375, 0.2548, 0.2762], ["O", "2i", 0.139, 0.4959, 0.8121], ["O", "2i", 0.2156, 0.1826, 0.7583], ["O", "2i", 0.3056, 0.9199, 0.9173], ["O", "2i", 0.3479, 0.3154, 0.0842], ["O", "2i", 0.3668, 0.6092, 0.3085], ["O", "2i", 0.463, 0.985, 0.6413], ["O", "2i", 0.4701, 0.6193, 0.6413]], "relaxed_in": "r²SCAN", "starting_structure": "a guess, made by putting other elements into another crystal's structure, and relaxing or resizing it with learned potentials"}, "values": {"band_gap_eV": 1.19, "gap_type": "indirect, but nearly direct", "least_direct_gap_eV": 1.21, "band_gap_with_spin_orbit_eV": 0.97}, "ground_state": {"method": "r²SCAN", "program": "dft", "energy_above_hull_meV_per_atom": 27, "band_gap_eV": 0.8, "band_gap_with_spin_orbit_eV": 0.58, "magnetic_order": "antiferromagnetic"}, "notes_on_the_results": {"notes": ["The gap with spin–orbit coupling is HSE06's, less the 0.22 eV that the coupling takes from the gap in r²SCAN on this structure.", "The coupling changes the ground state's gap by at most a third, and on average narrows its direct gaps by under a third of the least one, so the bands are taken not to be inverted by it.", "The remaining notes are on the crystal's structure and ground state.", "Each spin is spread over several atoms or lies between them. The spin density's absolute value adds up to 1.09 μB per formula unit, and the moments within atomic spheres, without their signs, to 0.38. The state that counts as parallel spins has a net moment of 1.00 μB per formula unit.", "The ground state's band edges weren't searched for again with spin–orbit coupling, so its gap with that may be too wide."]}, "run_times": {"this_property": ["HSE06 single point with band energies (62 atoms, 8 k-points, bands at 5 k-points, spin-polarised): 3.0 min on 32 vCPUs (Intel Xeon)."]}}